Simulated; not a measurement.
{"property": "migration barrier, by several methods", "host": "AlAs", "host_structure": "zinc-blende", "defect": "interstitial He", "charge": 0, "unpaired_electrons": 0, "definition": "The highest point of the lowest path that was found on which the guest can travel without end in at least one direction, counted from the defect's lowest form (a form is a relaxed local minimum), at a fixed charge and spin. As for diffusion in equilibrium, the path needn't pass through that form, though a guest that starts there has to get out of it first. The guest may take a host atom's site while that atom stays beside it (within 3.3 Å for the lowest form, unless the path has a lower one, and about 4.7 Å on the way, or 0.3 Å more in the larger cell). It leaves out the energy to form the defect, and any trapping at others. That path is r²SCAN's, for travel in all three dimensions. Only this charge was tried. It needn't be the stable one at a given Fermi level.", "in_every_method": "The structures are r²SCAN's, in fixed supercells on the host's r²SCAN lattice, and the other methods' values are at those. A method shares the doubts of those that it builds on. There is no zero-point, thermal or spin–orbit term, and the two functionals have no added dispersion term. The values are for supercells with no spin polarisation, and a state with opposite moments on two parts of the defect can be lower.", "check_against_measurements": "The measured barriers were of guests and vacancies, mostly in silicon, all under 2.1 eV, and none of a halogen. RPA+ and CCSD(T) came no nearer than r²SCAN. The search can miss a lower form or path, which no later method would mend, and a measured barrier can include trapping or be along a harder direction.", "methods": [{"method": "r²SCAN", "program": "dft", "how": "Plane-wave PAW DFT, on the host's r²SCAN lattice, with the supercell fixed and all atoms free. Forms were relaxed from many starts and joined by climbing-image elastic bands, in r²SCAN at 420 eV, in 64 sites with 2×2×2 k-points. The search then went on from its low forms and hops in 216 sites with one mean-value k-point. In all it took 41 relaxations and 10 bands in r²SCAN. r²SCAN's barrier is from single points on the deciding structures, at 520 eV with 2×2×2 k-points. Those runs were made earlier, and aren't among the times below.", "known_error": "It missed 20 measured barriers in covalent semiconductors by 0.11 eV on average (at worst 0.75 too low).", "barrier_eV": 0.74}, {"method": "HSE06", "program": "dft", "how": "r²SCAN's value, plus the change from r²SCAN to HSE06 in self-consistent single points, in 64 sites at 520 eV with 2×2×2 k-points.", "known_error": "It missed 20 measured barriers in covalent semiconductors by 0.14 eV on average (at worst 0.76 too low).", "barrier_eV": 0.71}, {"method": "RPA+ on r²SCAN's orbitals", "program": "dft", "how": "r²SCAN's value, plus the change from r²SCAN to exact exchange with random-phase correlation and a local short-range correction, evaluated once on r²SCAN's orbitals. That is for the whole cell of 64 sites at 500 eV, without the cores' correlation, at the one k-point (½, ½, 0).", "known_error": "It missed 19 measured barriers in covalent semiconductors by 0.11 eV on average (at worst 0.78 too low). Another k-point moved its change by up to 0.24 eV in a test with a small gap, and by 0.03 or less in four others.", "barrier_eV": 0.74, "each_run_with_its_scf": ["14.7 minutes on 32 vCPUs, with 19 GiB", "13.0 minutes on 32 vCPUs, with 19 GiB"]}, {"method": "RPA+ on HSE06's orbitals", "program": "dft", "how": "HSE06's value, plus the change from HSE06 to exact exchange with random-phase correlation and a local short-range correction, evaluated once on HSE06's orbitals. That is for the whole cell of 64 sites at 500 eV, without the cores' correlation, at the one k-point (½, ½, 0).", "known_error": "It missed 20 measured barriers in covalent semiconductors by 0.11 eV on average (at worst 0.77 too low). Other k-points moved its change by up to 0.05 eV in five hops in Si and Ge.", "barrier_eV": 0.74, "each_run_with_its_scf": ["19.2 minutes on 32 vCPUs, with 25 GiB", "17.0 minutes on 32 vCPUs, with 25 GiB"]}, {"method": "CCSD(T) embedded in RPA+", "program": "dft", "how": "The value in RPA+ on HSE06's orbitals, plus the change when coupled cluster with singles, doubles and perturbative triples replaces it for 56 electrons on and around 1 He, 3 As and 4 Al, in the same cell and at the same k-point. It keeps about 8 to 11 virtual natural orbitals for each occupied one, with an MP2 correction for more. The rest of the crystal stays in RPA+.", "known_error": "It missed 20 measured barriers in covalent semiconductors by 0.11 eV on average (at worst 0.73 too low). A larger region or more virtual orbitals moved it by up to 0.03 eV in five simple closed-shell hops.", "barrier_eV": 0.74, "each_run_with_its_scf_and_rpa": ["46.0 minutes on 32 vCPUs, with 41 GiB", "46.7 minutes on 32 vCPUs, with 41 GiB"]}], "warnings_in_those_runs": {"correlation_precision": "With these settings, the correlated method runs partly below double precision."}, "structures": {"about": "r²SCAN's places in the smaller cell, in Å, of the atoms near the change, at the minimum and then at the saddle, where like atoms are paired by nearness. The saddle needn't lie beside the minimum, so the arrows needn't show a single hop, and an atom's periodic image may be nearer to the guest than the place that is shown. A star marks CCSD(T)'s region.", "unit_cell_ang": [[5.678, 0.0, 0.0], [0.0, 5.678, 0.0], [0.0, 0.0, 5.678]], "supercell_ang": [[0.0, -11.356, 0.0], [-11.356, 0.0, 0.0], [0.0, 0.0, -11.356]], "atoms": ["He* 0.00 0.00 0.00 → 0.78 -0.78 -0.78", "As* 0.00 0.00 -2.85 → -0.05 0.05 -2.90", "As* 0.00 -2.85 0.00 → -0.05 -2.90 0.05", "As* 2.85 0.00 0.00 → 2.90 0.05 0.05", "Al* 1.44 1.44 -1.44 → 1.46 1.46 -1.46", "Al* 1.44 -1.44 1.44 → 1.46 -1.46 1.46", "Al* -1.44 -1.44 -1.44 → -1.46 -1.46 -1.46", "Al* -1.44 1.44 1.45 → -1.41 1.41 1.41", "As 0.00 2.85 0.00 → 0.01 2.83 -0.01", "As -2.85 0.00 0.00 → -2.83 -0.01 -0.01", "As 0.00 0.00 2.85 → 0.01 -0.01 2.83"]}, "run_times": ["r²SCAN single point, in the DFT code, 2 runs (65 atoms): 24 to 27 s each on 16 vCPUs (AMD EPYC).", "HSE06 single point, in the DFT code, 2 runs (65 atoms): 188 to 262 s each on 16 vCPUs (AMD EPYC).", "RPA+ single point on r²SCAN's orbitals, in the DFT code, 2 runs (65 atoms): 781 to 880 s each on 32 vCPUs (AMD EPYC).", "RPA+ single point on HSE06's orbitals, in the DFT code, 2 runs (65 atoms): 1,021 to 1,153 s each on 32 vCPUs (AMD EPYC).", "CCSD(T) within RPA+ single point on HSE06's orbitals, in the DFT code, 2 runs (65 atoms): 2,763 to 2,803 s each on 32 vCPUs (AMD EPYC)."]}